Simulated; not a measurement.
{"series": "Adsorption of the chlorosilanes on amorphous InGaZnO₄ with 6.9 OH per nm², beyond DFT", "what_changes": "the number of Cl", "about": "These values are gathered from the members' own records, and the series may have further members that aren't given here. A pair of members is compared in the methods that have both. The methods disagree on it if two put it in opposite orders, each by more than any stated margin, and it's otherwise too close to tell if one is within that margin. Signs are counted likewise. A percentage is null where the mean size is within the margin. Agreement between methods doesn't show that they're right.", "quantities": [{"quantity": "adsorption energy, in eV", "methods_and_checks": ["Plane-wave PAW DFT, with one adsorbate in a periodic slab's cell. A learned potential proposed the poses, r²SCAN+rVV10 relaxed the best, and the other functionals took its lowest structure, which they relaxed again on metals and left as it was elsewhere, so another form may be lower in them. Each value is for the lowest structure found in which the adsorbate stays whole, counted from the clean slab and the free adsorbate, and is negative for binding. A member that reacted in every start, or in effect in its lowest structure, is missing. Reactions weren't searched for and no barrier was calculated, so a member with no remark on a lower product may be only metastable too. Members can also differ in their cell, as each one's coverage shows, and unlike surfaces in their slab's thickness and in how fully they're ended. The methods beyond DFT are single points on r²SCAN+rVV10's structures. The RPA takes the whole slab and PBEsol's orbitals, and rSE adds renormalised single excitations. A CCSD(T)-corrected value is RPA+rSE's on the slab, or failing that r²SCAN+rVV10's, plus CCSD(T)'s difference from it on a capped cluster."], "members": [{"member": "SiH4", "note": "0.9 per nm²; no bond to the surface; counted from a metastable form of the clean slab; in r²SCAN+rVV10 its class is unchecked against measurements; in RPA+rSE its class is unchecked against measurements", "RPA+rSE": -0.36, "RPA": -0.24, "r²SCAN+rVV10": -0.37, "rev-vdW-DF2": -0.31, "RPBE-D3": -0.33, "HSE06-D3": -0.42, "ωB97M-V": -0.4}, {"member": "SiCl4", "note": "0.9 per nm²; Si bonded to the surface's O at 1.77 Å, hydrogen-bonded, reaching below the outermost atoms; counted from a metastable form of the clean slab; the search also met a lower product of a reaction, at -2.56 eV in r²SCAN+rVV10; in r²SCAN+rVV10 its class is unchecked against measurements; in RPA+rSE its class is unchecked against measurements", "RPA+rSE": -1.18, "RPA": -0.76, "r²SCAN+rVV10": -1.26, "rev-vdW-DF2": -0.86, "RPBE-D3": -0.68, "HSE06-D3": -1.27, "ωB97M-V": -1.36}], "agreement": {"margin": 0.05, "all methods": {"on_each_member's_sign": {"agree": 2, "disagree": 0}, "on_each_pair's_order": {"agree": 1, "disagree": 0}}, "RPA against RPA+rSE": {"on_each_member's_sign": {"agree": 2, "disagree": 0}, "on_each_pair's_order": {"agree": 1, "disagree": 0}, "mean_difference": 0.27, "mean_absolute_difference_as_percent_of_the_mean_size": 35.1, "mean_absolute_difference_in_changes_between_members_as_percent_of_their_mean_size": 36.6}, "r²SCAN+rVV10 against RPA+rSE": {"on_each_member's_sign": {"agree": 2, "disagree": 0}, "on_each_pair's_order": {"agree": 1, "disagree": 0}, "mean_difference": -0.045, "mean_absolute_difference_as_percent_of_the_mean_size": 5.8, "mean_absolute_difference_in_changes_between_members_as_percent_of_their_mean_size": 8.5}, "rev-vdW-DF2 against RPA+rSE": {"on_each_member's_sign": {"agree": 2, "disagree": 0}, "on_each_pair's_order": {"agree": 1, "disagree": 0}, "mean_difference": 0.185, "mean_absolute_difference_as_percent_of_the_mean_size": 24.0, "mean_absolute_difference_in_changes_between_members_as_percent_of_their_mean_size": 32.9}, "RPBE-D3 against RPA+rSE": {"on_each_member's_sign": {"agree": 2, "disagree": 0}, "on_each_pair's_order": {"agree": 1, "disagree": 0}, "mean_difference": 0.265, "mean_absolute_difference_as_percent_of_the_mean_size": 34.4, "mean_absolute_difference_in_changes_between_members_as_percent_of_their_mean_size": 57.3}, "HSE06-D3 against RPA+rSE": {"on_each_member's_sign": {"agree": 2, "disagree": 0}, "on_each_pair's_order": {"agree": 1, "disagree": 0}, "mean_difference": -0.075, "mean_absolute_difference_as_percent_of_the_mean_size": 9.7, "mean_absolute_difference_in_changes_between_members_as_percent_of_their_mean_size": 3.7}, "ωB97M-V against RPA+rSE": {"on_each_member's_sign": {"agree": 2, "disagree": 0}, "on_each_pair's_order": {"agree": 1, "disagree": 0}, "mean_difference": -0.11, "mean_absolute_difference_as_percent_of_the_mean_size": 14.3, "mean_absolute_difference_in_changes_between_members_as_percent_of_their_mean_size": 17.1}}}]}